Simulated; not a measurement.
{"subject": "Segregation of Rh to the Σ3 (112)[1-10] symmetric tilt boundary of Mo (bcc)", "series": ["Guests at the Σ3 (112)[1-10] symmetric tilt boundary of Mo (bcc), in which the guest changes", "Rh at the grain boundaries of Mo (bcc), in which the boundary changes", "Rh at the Σ3 (112)[1-10] symmetric tilt boundary of bcc metals, in which the host changes"], "method": "Plane-wave PAW r²SCAN, at a cutoff of 450 eV, with no spin–orbit coupling, zero-point energy or entropy. The periodic cell has 120 sites and one guest for every 0.73 nm² of the boundary, 8.9 Å from its images. Its size is fixed, and its second boundary, whose atoms are held, is 12.9 Å away. The learned potential PET-MAD proposed forms at the boundary from 18 starts. r²SCAN relaxed 3 of those forms, mostly the likeliest to be lowest. The perfect crystal, in a cell of 128 sites, was searched likewise. The starts had the guest both on sites and in holes, and an atom that it replaces goes to the perfect crystal. A guest beside a vacancy wasn't tried, and a large one may lie lower there. Relaxations ran to 0.015 eV/Å, looser than the program's default, on 6 k-points with a Gaussian smearing of 0.25 eV. Each energy is a single point on 30 k-points, at a smearing of 0.15 eV, with a search for lower electronic states, extrapolated to no smearing. In those the program solves a few k-points and interpolates to the rest, which isn't its default, and the search's trials take a coarser mesh. The other cells' meshes are about as dense. The other methods are such single points on r²SCAN's lowest structures, scaled to their own volume of Mo: PBEsol (360 eV, lengths × 0.9932) and RPBE (360 eV, lengths × 1.008). Neighbours are an element's atoms up to 1.25 times as far as its nearest. A segregation energy is a form's energy less that of the guest's lowest form in the perfect crystal, so a negative one means that the boundary binds it. Whether the guest would dissolve or precipitate isn't tested.", "known_errors": "In our tests on 14 cases in metals, twice the area moved the lowest segregation energy by 0.04 eV on average (6% of the mean size, and at most 0.20 eV), and the change in the work of separation by 0.05 eV on average (5% of the mean size, and at most 0.39 eV). Harder searches on other potentials found a form over 0.05 eV lower, in the bulk or at the boundary, in none of 40 random cases, and on the faces in 1 of 40.", "lab_check": "This sort missed its lab check, of segregation energies in metals. Differences between guests' enthalpies in one metal were off by 0.43 eV, or 139% of their measured size. The median of three of our higher-energy boundaries stood for a polycrystal. Ours is the lowest site's energy at 0 K, while a measurement is made hot, and averages over many sites.", "clean_boundary": {"method": "r²SCAN", "crystal": "bcc", "sigma": 3, "disorientation_deg": 60.0, "energy_J_m2": 0.627, "excess_volume_A": 0.07, "work_of_separation_J_m2": 5.64, "roomiest_hole_radius_A": 1.95, "roomiest_hole_radius_in_the_bulk_A": 1.76, "repeat_in_coincidence_cells": 1, "found_by": "A search of 3,682 trials on interatomic potentials, ranked by the learned PET-MAD, varied the grains' slide, the boundary's number of atoms and its repeat, at the crystal's composition. r²SCAN relaxed the lowest candidates, and this is the lowest of those that ended soundly, or the simplest that ties with it."}, "in_the_perfect_crystal": [{"form": "in place of Mo", "r²SCAN": {"site_without_the_guest": {"neighbours": "14 Mo at a mean 2.91 Å", "Voronoi_volume_A3": 15.6}, "guest_to_neighbours_A": {"Mo": [2.76, 2.76, 2.76, 2.76, 2.76, 2.76, 2.76, 2.77, 3.1, 3.1, 3.1, 3.1, 3.11, 3.11]}, "guest_Voronoi_volume_A3": 15.9, "largest_move_of_the_host_A": 0.05, "guest_Bader_charge_e": -0.96}}], "at_the_boundary": [{"form": "in place of Mo, 1.4 Å from the plane", "such_places_per_nm2": 16.45, "r²SCAN": {"site_without_the_guest": {"neighbours": "13 Mo at a mean 2.89 Å", "Voronoi_volume_A3": 15.9}, "guest_to_neighbours_A": {"Mo": [2.68, 2.7, 2.7, 2.71, 2.73, 2.79, 2.84, 2.84, 3.03, 3.08, 3.09, 3.11, 3.11]}, "guest_Voronoi_volume_A3": 15.9, "largest_move_of_the_host_A": 0.08, "guest_Bader_charge_e": -0.96, "segregation_energy_eV": -0.55}}, {"form": "in place of Mo, on the plane (the roomiest site)", "such_places_per_nm2": 8.22, "r²SCAN": {"site_without_the_guest": {"neighbours": "14 Mo at a mean 2.94 Å", "Voronoi_volume_A3": 16.2}, "guest_to_neighbours_A": {"Mo": [2.73, 2.73, 2.74, 2.78, 2.78, 2.79, 2.79, 2.83, 3.1, 3.1, 3.1, 3.1, 3.21, 3.22]}, "guest_Voronoi_volume_A3": 16.2, "largest_move_of_the_host_A": 0.1, "guest_Bader_charge_e": -0.95, "segregation_energy_eV": -0.49}}, {"form": "in place of Mo, 2.6 Å from the plane (the tightest site)", "such_places_per_nm2": 16.45, "r²SCAN": {"site_without_the_guest": {"neighbours": "14 Mo at a mean 2.91 Å", "Voronoi_volume_A3": 15.6}, "guest_to_neighbours_A": {"Mo": [2.73, 2.75, 2.75, 2.76, 2.76, 2.77, 2.78, 2.79, 3.07, 3.07, 3.09, 3.12, 3.12, 3.18]}, "guest_Voronoi_volume_A3": 15.9, "largest_move_of_the_host_A": 0.05, "guest_Bader_charge_e": -0.95, "segregation_energy_eV": -0.13}}], "lowest_form": {"segregation_energy_eV": {"r²SCAN": -0.55, "PBEsol": -0.53, "RPBE": -0.51}, "agreement": "The methods agree on the sign. In r²SCAN, PBEsol and RPBE the boundary binds the guest. They span 0.04 eV, or 7% of the largest."}, "cohesion": {"method": "The cell is parted at the weakest cut that was found for the clean boundary (others may be as weak) by 13 Å of vacuum, with a dipole correction, and relaxed. The change in the work of separation is the guest's energy on the faces less that in its lowest form at the boundary (Rice and Wang's measure), so a positive one strengthens it and a negative one embrittles it. This is ideal brittle parting, with no plasticity, and it matters only as far as the guest gathers there. r²SCAN relaxed 2 of the potential's forms on the faces.", "lab_check": "This sort passed its lab check, of the sign of a guest's effect on cohesion in metals. Most of those measurements are loose, and the size of the change is unchecked.", "with_the_guest_in_its_lowest_form_on_or_just_under_either_face": {"form": "in place of Mo, in the outermost plane of a face", "r²SCAN": {"site_without_the_guest": {"neighbours": "8 Mo at a mean 2.80 Å"}, "guest_to_neighbours_A": {"Mo": [2.5, 2.65, 2.66, 2.78, 2.78, 2.97, 3.0, 3.0]}, "largest_move_of_the_host_A": 0.08, "guest_Bader_charge_e": -0.92, "change_in_work_function_eV": 0.08, "segregation_energy_eV": -1.09}, "change_in_work_of_separation_eV_per_guest": {"r²SCAN": -0.54, "PBEsol": -0.47, "RPBE": -0.55}, "at_this_coverage": {"r²SCAN": {"J_m2": -0.12, "percent_of_the_clean_work": -2.1}}, "agreement": "The methods agree on the sign. In r²SCAN, PBEsol and RPBE it lowers the work of separation of the boundary. They span 0.08 eV, or 15% of the largest."}, "with_the_guest_left_where_that_cut_finds_it": "the same form"}, "structure": {"about": "The lowest form at the boundary, relaxed in r²SCAN, in Å, from the guest outwards. The boundary is normal to z.", "cell": [[8.912, 0.0, 0.0], [4.456, 8.186, 0.0], [0.0, 0.0, 25.87]], "atoms": "Rh 0.00 0.00 0.00; Mo 0.00 -0.12 2.68; Mo -2.25 0.87 -1.22; Mo 2.25 0.87 -1.22; Mo 0.00 -0.97 -2.53; Mo 0.00 2.73 0.04; Mo 0.00 -2.79 0.06; Mo -2.23 -1.04 1.42; Mo 2.23 -1.04 1.42; Mo 0.00 1.75 -2.47; Mo 2.18 1.71 1.36; Mo -2.19 1.70 1.36; Mo -2.19 -1.86 -1.19; Mo 2.19 -1.86 -1.19; Mo 0.00 2.63 2.76; Mo 0.00 -2.85 2.76; Mo -2.22 -0.05 -3.78; Mo 2.23 -0.06 -3.78; Mo -2.22 3.59 -1.22; Mo 2.23 3.59 -1.21; Mo 0.00 -3.69 -2.49; Mo -4.46 -0.04 0.02; Mo 2.23 -3.74 1.40; Mo -2.23 -3.75 1.40; Mo -2.21 0.79 4.00; Mo 2.22 0.80 4.00; Mo -2.23 -1.93 3.99; Mo 2.23 -1.93 3.99; Mo -2.22 2.68 -3.78; Mo 2.23 2.68 -3.78; Mo 0.01 0.85 -5.07; Mo -4.45 -0.95 -2.50; Mo -2.23 -2.78 -3.78; Mo 4.46 2.68 0.05; Mo 2.24 -2.78 -3.78; Mo -4.46 -0.11 2.72; Mo -4.46 -2.74 0.05; Mo 0.00 -1.02 5.28; Mo 0.00 -1.89 -5.08; Mo 4.46 1.78 -2.52; Mo 0.00 1.71 5.27; Mo -2.23 3.52 4.00; Mo 2.23 3.52 4.00; Mo 4.46 2.60 2.74; Mo -4.46 -2.84 2.75; Mo 0.00 3.57 -5.06; Mo -4.45 -3.67 -2.49; Mo 0.00 -3.74 5.29; Mo 4.46 0.85 -5.07; Mo -2.22 -0.98 -6.36; Mo 2.23 -0.98 -6.36; Mo -2.22 -0.10 6.56; Mo 2.23 -0.10 6.56; Mo -2.22 1.75 -6.36; Mo 2.23 1.75 -6.36; Mo -4.45 -1.01 5.28; Mo -4.45 -1.88 -5.07; Mo 4.46 1.71 5.28; Mo -2.22 2.63 6.57; Mo 2.23 2.63 6.57; Mo -2.23 -2.83 6.56; Mo 2.23 -2.83 6.56; Mo 0.01 -0.08 -7.64; Mo 4.46 3.58 -5.07; Mo -2.22 -3.71 -6.36; Mo 2.23 -3.71 -6.36; Mo -4.45 -3.74 5.29; Mo 0.00 0.81 7.85; Mo 0.00 -1.92 7.85; Mo 0.01 2.65 -7.65; Mo 0.01 -2.81 -7.64; Mo 0.00 3.53 7.85; Mo -4.45 -0.08 -7.65; Mo 4.46 0.81 7.85; Mo -4.45 -1.92 7.86; Mo 4.46 2.65 -7.64; Mo -2.22 0.84 -8.93; Mo 2.24 0.84 -8.93; Mo -4.45 -2.81 -7.64; Mo -2.22 -1.89 -8.93; Mo 2.24 -1.89 -8.93; Mo -2.22 -1.01 9.15; Mo 2.23 -1.01 9.15; Mo -2.22 1.72 9.15; Mo 2.23 1.72 9.15; Mo 4.46 3.54 7.85; Mo -2.22 3.57 -8.93; Mo 2.24 3.57 -8.93; Mo -2.22 -3.74 9.15; Mo 2.23 -3.74 9.14; Mo 0.01 -1.00 -10.19; Mo 0.01 1.73 -10.19; Mo 0.01 -0.10 10.42; Mo 0.01 2.63 10.43; Mo 0.01 -2.83 10.42; Mo 0.01 -3.72 -10.19; Mo -4.45 -1.00 -10.19; Mo 4.47 1.73 -10.19; Mo -4.45 -0.10 10.43; Mo 4.46 2.63 10.43; Mo -4.45 -2.83 10.43; Mo -4.45 -3.72 -10.19; Mo -2.22 -0.07 -11.55; Mo 2.24 -0.07 -11.55; Mo -2.22 0.83 11.71; Mo 2.24 0.83 11.71; Mo -2.22 2.66 -11.55; Mo 2.24 2.66 -11.55; Mo -2.22 -1.90 11.71; Mo 2.24 -1.90 11.71; Mo -2.22 -2.80 -11.55; Mo 2.24 -2.80 -11.55; Mo -2.22 3.56 11.71; Mo 2.24 3.56 11.71; Mo 0.01 -1.00 -12.90; Mo 0.01 1.73 -12.90; Mo 0.01 -3.72 -12.90; Mo -4.45 -1.00 -12.90; Mo 4.47 1.73 -12.90; Mo -4.45 -3.72 -12.90"}, "run_times": ["relaxations with the learned potential PET-MAD, which propose the guest's sites, 3 runs (120 to 128 atoms): 90 to 169 s each on 16 vCPUs (AMD EPYC).", "r²SCAN relaxation, 9 runs (120 to 129 atoms): 177 to 534 s each on 8 vCPUs (AMD EPYC, AMD EPYC 9755, Intel Xeon).", "r²SCAN single point, with a search for lower electronic states, in the DFT code, 6 runs (120 to 128 atoms): 340 to 862 s each on 16 vCPUs (AMD EPYC, Intel Xeon).", "PBEsol stresses of the perfect crystal, for its lattice, in the DFT code (1 atoms): 5 s on 16 vCPUs (AMD EPYC).", "PBEsol single point, with a search for lower electronic states, in the DFT code, 2 runs (120 to 128 atoms): 243 to 544 s each on 16 vCPUs (AMD EPYC, Intel Xeon).", "PBEsol single point, with a search for lower electronic states, in the DFT code, 3 runs (120 to 128 atoms): 25 to 32 s each on one H200.", "RPBE stresses of the perfect crystal, for its lattice, in the DFT code (1 atoms): 4 s on 16 vCPUs (AMD EPYC).", "RPBE single point, with a search for lower electronic states, in the DFT code, 2 runs (120 to 128 atoms): 309 to 436 s each on 16 vCPUs (AMD EPYC, Intel Xeon).", "RPBE single point, with a search for lower electronic states, in the DFT code, 2 runs (120 to 128 atoms): 15 to 27 s each on one H200.", "r²SCAN relaxation, in which at least one calculation stopped for want of memory, 4 runs: 344 to 888 s each on 8 vCPUs (AMD EPYC, Intel Xeon).", "r²SCAN relaxation (120 atoms): 177 s on 16 vCPUs (AMD EPYC).", "r²SCAN relaxation, 3 runs (120 to 121 atoms): 17 to 32 s each on one H100.", "r²SCAN single point, with a search for lower electronic states, in the DFT code (120 atoms): 69 s on one H200.", "r²SCAN single point, with a search for lower electronic states, in the DFT code, 2 runs (120 to 121 atoms): 75 to 77 s each on one H100.", "PBEsol single point, with a search for lower electronic states, in the DFT code (120 atoms): 31 s on one H100.", "RPBE single point, with a search for lower electronic states, in the DFT code, 2 runs (120 atoms): 29 to 32 s each on one H100."]}